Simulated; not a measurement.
{"formula": "CaTi2Al20", "space_group": "Fd-3m", "property": "orbital make-up of the electronic states", "method": {"name": "r²SCAN, with Löwdin's projections of the states", "program": "our DFT code", "known_error": "In our tests on 61 crystals, our DFT code and VASP agreed within 0.05 eV on a centre and 1 point on a share nine times in ten, but another choice of orbitals often changes a share by 10 to 60% of itself, and typically moves a centre by 0.1 eV, or by 0.3 for an early metal's d and 0.7 for a metal's p."}, "notes": ["Our DFT code projects the states on free atoms' orbitals, made orthogonal by Löwdin's method, and our own script averages over energy, so counts and shares are approximate.", "A shell's centre is the mean energy of the middle 80% of its filled states, over all its element's atoms, and its marks are the means around their 10% and 90% points. Its count includes its share of the bonds, so a formally empty shell has one too.", "Energies are from the Fermi level, and states are counted down to −17 eV. A shell may have gaps between its marks, so its centre is a mean and needn't be a level. Weight in a distant band can pull a mark far out, and the centre too.", "Densities of states are of both spins, and are converged to about 5%, except beside narrow peaks and in dips. Those at the Fermi level are averaged over about 0.1 eV, so beside a steep edge they take in its tail.", "The rest of the states lies in shells that aren't named, such as most elements' outer s, or in no orbital, as between the atoms. Most metals' empty p shells aren't projected on, so their neighbours' counts and shares take in part of that weight.", "The empty d shell of Ca is projected on for the shares, and not for the counts.", "The d shell of Ca is wide enough to take in part of the neighbours' states, so its weight at the Fermi level can be too high."], "structure": {"origin_choice": 2, "cell": {"a": 14.601}, "sites": [["Ca", "8a", 0.125, 0.125, 0.125], ["Ti", "16d", 0.5, 0.5, 0.5], ["Al", "16c", 0, 0, 0], ["Al", "48f", 0.4863, 0.125, 0.125], ["Al", "96g", 0.0593, 0.0593, 0.325]], "relaxed_in": "r²SCAN", "starting_structure": "a guess, made by putting other elements into another crystal's structure, and relaxing or resizing it with learned potentials"}, "values": {"filled_shells": {"Ti 3d": {"electrons_per_atom": 3.4, "centre_eV": -1.98, "lower_mark_eV": -4.7, "upper_mark_eV": -0.5}, "Al 3p": {"electrons_per_atom": 2.1, "centre_eV": -3.99, "lower_mark_eV": -8.3, "upper_mark_eV": -1.0}}, "states_at_the_fermi_level_per_eV_per_atom": 0.3, "mean_states_per_eV_per_atom_in_ranges_from_the_fermi_level": {"−1.5 to 0 eV": 0.32, "−0.3 to 0 eV": 0.29, "0 to 0.3 eV": 0.31, "0 to 1.5 eV": 0.41}, "shares_at_the_fermi_level_percent": {"Al 3p": 56, "Ti 3d": 16, "Ca 3d": 2, "the rest": 26}, "states_at_the_fermi_level_per_eV_per_atom_of_its_element": {"Ca 3d": 0.17, "Ti 3d": 0.56, "Al 3p": 0.2}}, "ground_state": {"method": "r²SCAN", "program": "our DFT code", "energy_above_hull_meV_per_atom": 0, "magnetic_order": "none"}, "notes_on_the_results": {"notes": ["Within 1.5 eV of the Fermi level the density of states, per eV and atom and averaged over about 0.1 eV, is highest (0.57) at the upper end of that range. Within 1.5 eV of the Fermi level it is lowest (0.23) at −0.95 eV."]}, "run_times": {"this_property": ["Our DFT code, r²SCAN single point with density of states, 2 runs (46 atoms, 5×5×5 k-mesh, 8×8×8 k-mesh for the density of states): 35 to 38 s each on 16 vCPUs (AMD EPYC).", "Of these, the runs added for the analysis of the shells (methods run: r²SCAN) used 9.3 vCPU-minutes.", "Of these, the runs added for the analysis of the Fermi level (methods run: r²SCAN) used 10 vCPU-minutes.", "A calculation may also rest on runs that weren't added for it."]}}